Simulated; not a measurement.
{"series": "Au clusters on TiN(111), with a full layer of F in the places of the next N", "what_changes": "the number of atoms", "about": "These values are gathered from the members' own records, and the series may have further members that aren't given here. A pair of members is compared in the methods that have both. The methods disagree on it if two put it in opposite orders, each by more than any stated margin, and it's otherwise too close to tell if one is within that margin. Signs are counted likewise. A percentage is null where the mean size is within the margin. Agreement between methods doesn't show that they're right.", "quantities": [{"quantity": "heaped less flat, for the whole cluster (positive if flat is lower), in eV", "methods_and_checks": ["Slab DFT in our DFT code, on the lowest flat and heaped clusters that a search with learned potentials and DFT found. Each semilocal method relaxed those, and any hybrid's or VASP's values are single points. A positive binding is a gain. One that breaks or much stretches a bond of the slab counts as reacted, and is used only where no other was found, or where most clusters react. A cluster is heaped if an atom sits on top of others, or stands over 1.2 Å above one and clearly further from the slab, so an upright one counts. Any other is called flat, and can be tilted, puckered or even three-dimensional. Either may be a saddle. This method missed our own marks against measurements. In r²SCAN+rVV10, dimers' binding on metals had a median error of 47% (0.09 eV; always guessing the measured median gives 34%), too strong in 6 of 14, with the right sign in 10 of 11 changes over 0.1 eV. Lone atoms' binding, nearly all on metals, had a median error of 26% (0.53 eV; always guessing the measured median gives 15%), too strong in 21 of 26, with the right sign in 48 of 62 changes over 0.1 eV. Whether the flat cluster of six is the lower gave the observed wetting in 50 of 59 pairs, and wrongly said 'wets' in 9 and 'does not wet' in 0, while guessing that metals alone are wetted gets 50. No nitride, silica or passivated face was among these. The search can miss a form's lowest cluster, and the slab, its mesh or a sheet's cell can be too small. A search of twice the effort from another seed, on 25 random pairs whose surface mostly stays intact, ended over 0.1 eV lower for 8 of 129 structures and as much higher for 1 (by at most 1.2 eV, or 11% of that one's binding against free atoms). It found 6 forms that the first hadn't, and missed 3. With a denser mesh (and a metal one layer thicker) or a wider sheet, the binding per atom of 12 clusters of four against free atoms moved by at most 0.09 eV (2%). Heaped less flat moved by at most 0.11 eV (10% of its mean size), but for one case whose new search missed the lowest heap, by 2.0 eV."], "members": [{"member": "2 atoms", "note": "Its own record lists doubts.", "r²SCAN+rVV10": -0.1, "RPBE": -0.01}, {"member": "3 atoms", "note": "Its own record lists doubts.", "r²SCAN+rVV10": 0.28, "RPBE": 0.28, "PBEsol": 0.18}, {"member": "4 atoms", "note": "Its own record lists doubts.", "r²SCAN+rVV10": -0.04, "RPBE": -0.09, "PBEsol": -0.08}, {"member": "5 atoms", "note": "Its own record lists doubts.", "r²SCAN+rVV10": 0.41, "PBEsol": 0.05}, {"member": "6 atoms", "note": "Its own record lists doubts.", "r²SCAN+rVV10": 0.3, "RPBE": 0.04, "PBEsol": 0.0}], "agreement": {"margin": 0.05, "all methods": {"on_each_member's_sign": {"agree": 1, "disagree": 0, "too_close_to_tell": 4}, "on_each_pair's_order": {"agree": 4, "disagree": 2, "too_close_to_tell": 3}}, "RPBE against r²SCAN+rVV10": {"on_each_member's_sign": {"agree": 1, "disagree": 0, "too_close_to_tell": 3}, "on_each_pair's_order": {"agree": 3, "disagree": 1, "too_close_to_tell": 2}, "mean_difference": -0.055, "mean_absolute_difference_as_percent_of_the_mean_size": 55.6, "mean_absolute_difference_in_changes_between_members_as_percent_of_their_mean_size": 72.4}, "PBEsol against r²SCAN+rVV10": {"on_each_member's_sign": {"agree": 1, "disagree": 0, "too_close_to_tell": 3}, "on_each_pair's_order": {"agree": 3, "disagree": 1, "too_close_to_tell": 2}, "mean_difference": -0.2, "mean_absolute_difference_as_percent_of_the_mean_size": 77.7, "mean_absolute_difference_in_changes_between_members_as_percent_of_their_mean_size": 84.7}}}, {"quantity": "binding of the last atom, against a lone adatom, in eV", "methods_and_checks": ["Slab DFT in our DFT code, on the lowest flat and heaped clusters that a search with learned potentials and DFT found. Each semilocal method relaxed those, and any hybrid's or VASP's values are single points. A positive binding is a gain. One that breaks or much stretches a bond of the slab counts as reacted, and is used only where no other was found, or where most clusters react. A cluster is heaped if an atom sits on top of others, or stands over 1.2 Å above one and clearly further from the slab, so an upright one counts. Any other is called flat, and can be tilted, puckered or even three-dimensional. Either may be a saddle. This method missed our own marks against measurements. In r²SCAN+rVV10, dimers' binding on metals had a median error of 47% (0.09 eV; always guessing the measured median gives 34%), too strong in 6 of 14, with the right sign in 10 of 11 changes over 0.1 eV. Lone atoms' binding, nearly all on metals, had a median error of 26% (0.53 eV; always guessing the measured median gives 15%), too strong in 21 of 26, with the right sign in 48 of 62 changes over 0.1 eV. Whether the flat cluster of six is the lower gave the observed wetting in 50 of 59 pairs, and wrongly said 'wets' in 9 and 'does not wet' in 0, while guessing that metals alone are wetted gets 50. No nitride, silica or passivated face was among these. The search can miss a form's lowest cluster, and the slab, its mesh or a sheet's cell can be too small. A search of twice the effort from another seed, on 25 random pairs whose surface mostly stays intact, ended over 0.1 eV lower for 8 of 129 structures and as much higher for 1 (by at most 1.2 eV, or 11% of that one's binding against free atoms). It found 6 forms that the first hadn't, and missed 3. With a denser mesh (and a metal one layer thicker) or a wider sheet, the binding per atom of 12 clusters of four against free atoms moved by at most 0.09 eV (2%). Heaped less flat moved by at most 0.11 eV (10% of its mean size), but for one case whose new search missed the lowest heap, by 2.0 eV."], "members": [{"member": "2 atoms", "note": "Its own record lists doubts.", "r²SCAN+rVV10": 1.95, "RPBE": 1.99, "PBEsol": 2.19}, {"member": "3 atoms", "note": "Its own record lists doubts.", "r²SCAN+rVV10": 1.41, "RPBE": 1.18, "PBEsol": 1.43}, {"member": "4 atoms", "note": "Its own record lists doubts.", "r²SCAN+rVV10": 2.16, "RPBE": 1.99, "PBEsol": 2.39}, {"member": "5 atoms", "note": "Its own record lists doubts.", "r²SCAN+rVV10": 2.31, "RPBE": 1.83, "PBEsol": 2.33}, {"member": "6 atoms", "note": "Its own record lists doubts.", "r²SCAN+rVV10": 3.0, "RPBE": 2.69, "PBEsol": 3.09}], "agreement": {"margin": 0.05, "all methods": {"on_each_member's_sign": {"agree": 5, "disagree": 0}, "on_each_pair's_order": {"agree": 7, "disagree": 2, "too_close_to_tell": 1}}, "RPBE against r²SCAN+rVV10": {"on_each_member's_sign": {"agree": 5, "disagree": 0}, "on_each_pair's_order": {"agree": 7, "disagree": 2, "too_close_to_tell": 1}, "mean_difference": -0.23, "mean_absolute_difference_as_percent_of_the_mean_size": 11.4, "mean_absolute_difference_in_changes_between_members_as_percent_of_their_mean_size": 33.3}, "PBEsol against r²SCAN+rVV10": {"on_each_member's_sign": {"agree": 5, "disagree": 0}, "on_each_pair's_order": {"agree": 9, "disagree": 1}, "mean_difference": 0.12, "mean_absolute_difference_as_percent_of_the_mean_size": 5.5, "mean_absolute_difference_in_changes_between_members_as_percent_of_their_mean_size": 18.4}}}, {"quantity": "energy per atom over the bulk metal, in eV", "methods_and_checks": ["Slab DFT in our DFT code, on the lowest flat and heaped clusters that a search with learned potentials and DFT found. Each semilocal method relaxed those, and any hybrid's or VASP's values are single points. A positive binding is a gain. One that breaks or much stretches a bond of the slab counts as reacted, and is used only where no other was found, or where most clusters react. A cluster is heaped if an atom sits on top of others, or stands over 1.2 Å above one and clearly further from the slab, so an upright one counts. Any other is called flat, and can be tilted, puckered or even three-dimensional. Either may be a saddle. This method missed our own marks against measurements. In r²SCAN+rVV10, dimers' binding on metals had a median error of 47% (0.09 eV; always guessing the measured median gives 34%), too strong in 6 of 14, with the right sign in 10 of 11 changes over 0.1 eV. Lone atoms' binding, nearly all on metals, had a median error of 26% (0.53 eV; always guessing the measured median gives 15%), too strong in 21 of 26, with the right sign in 48 of 62 changes over 0.1 eV. Whether the flat cluster of six is the lower gave the observed wetting in 50 of 59 pairs, and wrongly said 'wets' in 9 and 'does not wet' in 0, while guessing that metals alone are wetted gets 50. No nitride, silica or passivated face was among these. The search can miss a form's lowest cluster, and the slab, its mesh or a sheet's cell can be too small. A search of twice the effort from another seed, on 25 random pairs whose surface mostly stays intact, ended over 0.1 eV lower for 8 of 129 structures and as much higher for 1 (by at most 1.2 eV, or 11% of that one's binding against free atoms). It found 6 forms that the first hadn't, and missed 3. With a denser mesh (and a metal one layer thicker) or a wider sheet, the binding per atom of 12 clusters of four against free atoms moved by at most 0.09 eV (2%). Heaped less flat moved by at most 0.11 eV (10% of its mean size), but for one case whose new search missed the lowest heap, by 2.0 eV."], "members": [{"member": "2 atoms", "note": "Its own record lists doubts.", "r²SCAN+rVV10": 2.33, "RPBE": 1.4, "PBEsol": 2.3}, {"member": "3 atoms", "note": "Its own record lists doubts.", "r²SCAN+rVV10": 2.18, "RPBE": 1.34, "PBEsol": 2.19}, {"member": "4 atoms", "note": "Its own record lists doubts.", "r²SCAN+rVV10": 1.92, "RPBE": 1.1, "PBEsol": 1.9}, {"member": "5 atoms", "note": "Its own record lists doubts.", "r²SCAN+rVV10": 1.74, "RPBE": 1.0, "PBEsol": 1.73}, {"member": "6 atoms", "note": "Its own record lists doubts.", "r²SCAN+rVV10": 1.5, "RPBE": 0.78, "PBEsol": 1.5}], "agreement": {"margin": 0.04, "all methods": {"on_each_member's_sign": {"agree": 5, "disagree": 0}, "on_each_pair's_order": {"agree": 10, "disagree": 0}}, "RPBE against r²SCAN+rVV10": {"on_each_member's_sign": {"agree": 5, "disagree": 0}, "on_each_pair's_order": {"agree": 10, "disagree": 0}, "mean_difference": -0.81, "mean_absolute_difference_as_percent_of_the_mean_size": 41.9, "mean_absolute_difference_in_changes_between_members_as_percent_of_their_mean_size": 24.8}, "PBEsol against r²SCAN+rVV10": {"on_each_member's_sign": {"agree": 5, "disagree": 0}, "on_each_pair's_order": {"agree": 10, "disagree": 0}, "mean_difference": -0.01, "mean_absolute_difference_as_percent_of_the_mean_size": 0.7, "mean_absolute_difference_in_changes_between_members_as_percent_of_their_mean_size": 4.8}}}]}